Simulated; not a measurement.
{"formula": "La2Cu2In", "space_group": "Pbam", "property": "plasma frequency and Fermi velocity", "method": {"name": "r²SCAN", "program": "The DFT code and BoltzTraP2 26.3.1", "known_error": "In our tests on 28 metals, its plasma frequencies missed the measured ones by 13% in the median and were mostly too high, most of all in the magnets Fe and FeSn, at 1.7 and 2.6 times the measured."}, "notes": ["BoltzTraP2 interpolated the bands from 1341 irreducible k-points. The sums over the Fermi surface are at 300 K, without spin–orbit coupling. The plasma frequency is Drude's, unscreened. All electrons are taken to have one mean free path λ, which isn't calculated. Correlations that make electrons heavier are left out."], "structure": {"cell": {"a": 7.701, "b": 16.382, "c": 3.865}, "sites": [["La", "4g", 0.0914, 0.2155, 0], ["La", "4g", 0.2343, 0.4674, 0], ["Cu", "4h", 0.0402, 0.0734, 0.5], ["Cu", "4h", 0.2053, 0.8219, 0.5], ["In", "4h", 0.0864, 0.6316, 0.5]], "relaxed_in": "r²SCAN", "starting_structure": "a guess, made by putting other elements into another crystal's structure, and relaxing or resizing it with learned potentials"}, "values": {"plasma_frequency_eV": 2.62, "rms_fermi_velocity_1e5_m_per_s": 2.84, "resistivity_times_mean_free_path_1e-16_ohm_m2": 21.7, "lowest_plasma_frequency_eV": 2.07, "highest_plasma_frequency_eV": 3.25, "resistivity_times_mean_free_path_along_best_axis_1e-16_ohm_m2": 15.3, "resistivity_times_mean_free_path_along_worst_axis_1e-16_ohm_m2": 30.2}, "ground_state": {"method": "r²SCAN", "program": "dft", "energy_above_hull_meV_per_atom": 8, "magnetic_order": "none"}, "notes_on_the_results": {"notes": ["The plasma frequency is 3.25 eV along c, 2.41 along b and 2.07 along a, with a root mean square of 2.62. On their own k-mesh, these sums have 0.79 states per eV and atom at the Fermi level.", "The resistivity times λ is 15.3 × 10⁻¹⁶ Ω m² along c, 25.0 along b and 30.2 along a, with a harmonic mean of 21.7."]}, "run_times": {"this_property": ["r²SCAN single point with band energies, 11 runs (20 atoms, 100 k-points): from 39 s (bands at 42 k-points) to 2.3 min (bands at 320 k-points) on 16 vCPUs (Intel Xeon), summing to 18 min.", "BoltzTraP2, band interpolation and Boltzmann transport, 5 runs (20 atoms): from 3 s (16 bands, 42 irreducible k-points) to 11 s (17 bands, 1,341 irreducible k-points) on 4 vCPUs, summing to 25 s.", "Together these used 4.9 vCPU-hours."]}}